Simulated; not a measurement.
{"material": "P-3m1 SrZn₂As₂(10-11) on P-4m2 AlGaAs₂(100) [zincblende (110)]", "family": "junctions of semiconductors and insulators", "design": {"substrate": "AlGaAs2", "film": "SrZn2As2", "fit": 1}, "method": "One abrupt interface between two stoichiometric slabs in vacuum, at 0 K, with the film strained to the substrate. Indices are on the axes of each space group's standard setting. Each crystal was relaxed beforehand in r²SCAN+rVV10 in VASP. The learned potential PET-MAD ranked its faces and endings, and with D3 chose the arrangement, and but for magnetic metals and some other magnets set the film's thinning and inner displacements and each slab's far face, which DFT holds as they are. r²SCAN+rVV10 in our DFT code (PAW, 480 eV, dipole correction) relaxed up to 6 Å on each side of the interface, and the same atoms of each slab alone, for up to three pairs of endings. The values are those of the pair with the highest work of separation less the cost of its two cuts, which is the potential's less what the bare slabs gain in DFT. Band edges are those of the unstrained bulk crystals in HSE06, plus any spin–orbit shift from r²SCAN in VASP, lined up by the atoms' potentials in each slab's middle, and followed to the interface along any field there.", "check_against_measurements": {"summary": "The valence offsets were compared with published measurements on 103 pairs, whatever face was measured, and the conduction offsets on 40, many of them derived from measured gaps. They were 0.91 and 0.93 eV off (root mean square). Half of the valence offsets were within 0.38 eV, but 19 missed by over 1 eV, and the worst by 3.9 eV. Sorted afterwards, those with a face that is said to be made neutral by a partly filled plane, or with a warning of a field, did no better than predicting no change, and those with a gap of over 6 eV were about 1.2 eV off. The work and the dipole are unchecked. About a fifth of the library was added after this comparison: most of its magnets, ordered alloys and semimetals, every crystal of over 24 atoms, and those with Pr, Nd or a noble gas.", "properties": {"valence offset": {"bar": "missed, with a mean error in a change of 0.92 eV, against a bar of 0.35 and 1.76 for predicting no change", "least_change_taken_as_resolved": "0.95 eV"}, "conduction offset": {"bar": "missed, with a mean error in a change of 0.70 eV, against a bar of 0.35 and 1.42 for predicting no change", "least_change_taken_as_resolved": "0.95 eV"}}}, "warnings": ["Under this face, AlGaAs₂'s ordered cell has planes with unlike shares of Ga and Al, where a random alloy's are alike. So its bare levels and the values belong to this ordering and ending, and needn't be the alloy's.", "AlGaAs₂ is a small ordered cell, which stands for a crystal whose mixed atoms are usually disordered. Its gap and band edges may differ from a random one's by a few tenths of an eV.", "Nothing tests how far the two crystals would react in time, or whether this interface could be grown. Other faces, endings or oxygen contents can give very different values."], "substrate": {"formula": "AlGaAs2", "space_group": "P-4m2", "lattice_lengths_A": [3.996, 3.996, 5.672], "face": "(100)", "cells_in_the_ending": 1, "outer_planes_before_relaxing": "AlAs, GaAs at 2.0 Å", "on_the_relaxed_bare_face": "each element's outermost atom lies at a depth of 0.0 Å for As, 0.7 Å for Al and 2.2 Å for Ga", "hse06_gap_eV": 1.75, "r2scan_rvv10_gap_without_spin_orbit_coupling_eV": 1.46, "spin_orbit_coupling_included": true, "bare_ionisation_energy_eV": 5.41, "bare_electron_affinity_eV": 3.66}, "film": {"formula": "SrZn2As2", "space_group": "P-3m1", "lattice_lengths_A": [4.202, 4.202, 7.247], "face": "(10-11)", "cells_in_the_ending": 1, "outer_planes_before_relaxing": "Zn, SrAs at 0.9 Å, As at 1.2 Å, Zn at 1.9 Å", "on_the_relaxed_bare_face": "each element's outermost atom lies at a depth of 0.0 Å for Zn, 0.1 Å for As and 0.3 Å for Sr", "note": "The lattice lengths are the unstrained crystal's, and the bare levels the strained film's.", "hse06_gap_eV": 1.09, "r2scan_rvv10_gap_without_spin_orbit_coupling_eV": 0.73, "spin_orbit_coupling_included": true, "bare_ionisation_energy_eV": 3.92, "bare_electron_affinity_eV": 2.84}, "fit": "2 cells of SrZn₂As₂(10-11) on 3 of AlGaAs₂(100), with [1-210] along [010], in 68.0 Å² and 142 atoms; the film is strained by +4.9% and −4.9% in the plane and −0.1% along its normal", "values": {"valence_offset_eV": 0.49, "conduction_offset_eV": -0.17, "work_of_separation_J_per_m2": 0.56, "shortest_distance_across_A": 2.45, "interface_dipole_eV": -1.0, "alignment": "straddling (type I), with the lower conduction edge in SrZn₂As₂ and the higher valence edge in SrZn₂As₂"}, "standard_errors": {}, "definitions": {"valence_offset_eV": "The film's valence edge less the substrate's.", "conduction_offset_eV": "The film's conduction edge less the substrate's.", "work_of_separation_J_per_m2": "The energy to part the interface into two relaxed slabs, with the film still strained.", "shortest_distance_across_A": "The shortest distance between an atom of the substrate and one of the film.", "interface_dipole_eV": "How far joining raises the film's levels against the substrate's, from where a common vacuum level puts them."}, "search": ["the learned potential PET-MAD, with D3's dispersion, relaxed 32 placings of 2 pairs of endings, and has a work of separation of 0.58 J/m² for this one", "AlGaAs₂ ends, before relaxing and in one cell of its face, in AlAs, GaAs at 2.0 Å", "SrZn₂As₂ ends, before relaxing and in one cell of its face, in Zn, SrAs at 0.9 Å, As at 1.2 Å, Zn at 1.9 Å", "AlGaAs₂'s indices are on its ordered cell's axes, and its (100) is the (110) face of its parent zincblende"], "other_endings": ["in the same DFT with AlGaAs₂ ending in GaAs, AlAs at 2.0 Å, which ranks 0.12 J/m² behind: valence offset +1.04 eV, conduction offset +0.38 eV, dipole −0.55 eV and work of separation 0.44 J/m², with a bare ionisation energy of 5.51 eV for AlGaAs₂ and Zn–As nearest across (its joined cell's furthest atom, of Zn, moved 0.66 Å)"], "bonding": "shortest distance across 2.45 Å (Zn–As, the film's atom first); contacts within 1.17 times their covalent radii and 0.7 Å of both atoms' shortest: Zn–As 1.5 per nm² at 2.45 Å, As–Al 1.5 per nm² at 2.70 Å, Sr–As 4.4 per nm² at 3.14–3.44 Å, Sr–Al 1.5 per nm² at 3.56 Å", "structure": {"cell_A": [[3.996, 0.0, 0.0], [0.0, 17.016, 0.0], [0.0, 0.0, 60.48]], "symbols": "Ga As Al As Ga As Al As Ga As Al As Ga As Al As Ga As Al As Ga As Al As Ga As Al As Ga As Al As Ga As Al As Ga As Al As Ga As Al As Ga As Al As Ga As Al As Ga As Al As Ga As Al As Ga As Al As Ga As Al As Ga As Al As Zn As Sr As Zn Zn As Sr As Zn Zn As Sr As Zn Zn As Sr As Zn Zn As Sr As Zn Zn As Sr As Zn Zn As Sr As Zn Zn As Sr As Zn Zn As Sr As Zn Zn As Sr As Zn Zn As Sr As Zn Zn As Sr As Zn Zn As Sr As Zn Zn As Sr As Zn", "substrate_atoms": 72, "positions_from_the_learned_potential_A": [[3.99, 16.6, 8.45], [1.99, 4.08, 7.76], [2.0, 2.85, 9.89], [3.99, 1.43, 10.01], [0.0, 17.0, 12.01], [2.0, 4.22, 11.97], [2.0, 2.84, 13.99], [0.0, 1.42, 13.99], [0.0, 0.0, 15.99], [2.0, 4.25, 15.99], [2.0, 2.84, 17.98], [0.0, 1.42, 17.98], [0.0, 0.0, 19.98], [2.0, 4.25, 19.98], [2.0, 2.84, 21.98], [0.0, 1.42, 21.98], [0.0, 0.0, 23.98], [2.0, 4.25, 23.98], [2.0, 2.89, 25.99], [3.99, 1.52, 25.86], [0.0, 0.11, 27.8], [2.0, 4.25, 28.0], [1.99, 2.71, 29.94], [3.99, 1.35, 29.83], [3.99, 5.25, 8.45], [1.99, 9.75, 7.76], [2.0, 8.52, 9.89], [3.99, 7.1, 10.01], [0.0, 5.65, 12.01], [2.0, 9.89, 11.97], [2.0, 8.51, 13.99], [0.0, 7.09, 13.99], [0.0, 5.67, 15.99], [2.0, 9.92, 15.99], [2.0, 8.51, 17.98], [0.0, 7.09, 17.98], [0.0, 5.67, 19.98], [2.0, 9.92, 19.98], [2.0, 8.51, 21.98], [0.0, 7.09, 21.98], [0.0, 5.67, 23.98], [2.0, 9.92, 23.98], [2.0, 8.56, 26.08], [3.99, 7.13, 25.97], [0.0, 5.65, 27.91], [2.0, 9.8, 28.31], [1.99, 8.01, 30.21], [3.99, 6.67, 30.08], [3.99, 10.93, 8.45], [1.99, 15.43, 7.76], [2.0, 14.19, 9.89], [3.99, 12.78, 10.01], [0.0, 11.33, 12.01], [2.0, 15.56, 11.97], [2.0, 14.18, 13.99], [0.0, 12.76, 13.99], [0.0, 11.34, 15.99], [2.0, 15.59, 15.99], [2.0, 14.18, 17.98], [0.0, 12.76, 17.98], [0.0, 11.34, 19.98], [2.0, 15.59, 19.98], [2.0, 14.18, 21.98], [0.0, 12.76, 21.98], [0.0, 11.34, 23.98], [2.0, 15.59, 23.98], [2.0, 14.08, 25.89], [3.99, 12.65, 26.06], [0.0, 11.24, 28.18], [2.0, 15.78, 27.66], [2.0, 14.06, 29.22], [0.0, 12.98, 30.01], [0.01, 2.26, 52.72], [2.01, 0.93, 52.6], [0.01, 15.58, 52.4], [0.01, 4.66, 52.27], [2.01, 3.55, 51.28], [2.01, 0.51, 50.1], [0.01, 16.21, 49.35], [2.01, 13.79, 49.12], [2.01, 2.84, 48.9], [0.01, 1.52, 48.18], [0.01, 15.75, 46.86], [2.01, 14.47, 46.09], [2.01, 3.52, 45.89], [0.01, 1.1, 45.7], [2.01, 16.82, 44.93], [2.01, 14.04, 43.61], [2.01, 4.25, 42.84], [0.01, 1.81, 42.64], [2.01, 16.4, 42.45], [0.01, 15.11, 41.69], [2.01, 3.82, 40.36], [0.01, 2.53, 39.6], [2.01, 0.1, 39.4], [0.01, 14.68, 39.2], [0.01, 4.89, 38.44], [0.01, 2.11, 37.11], [2.01, 0.85, 36.32], [0.01, 15.35, 36.18], [0.01, 4.47, 35.92], [2.01, 3.2, 35.15], [2.0, 0.02, 33.96], [0.0, 15.87, 33.14], [0.0, 5.08, 32.74], [2.0, 2.66, 32.63], [0.01, 1.14, 32.25], [2.01, 10.77, 52.72], [0.01, 9.44, 52.6], [2.0, 7.08, 52.4], [2.01, 13.17, 52.27], [0.01, 12.06, 51.28], [0.01, 9.01, 50.1], [2.01, 7.7, 49.35], [0.01, 5.28, 49.12], [0.01, 11.35, 48.9], [2.01, 10.03, 48.18], [2.01, 7.25, 46.86], [0.01, 5.96, 46.09], [0.01, 12.03, 45.89], [2.01, 9.6, 45.7], [0.01, 8.32, 44.93], [0.01, 5.53, 43.61], [0.01, 12.75, 42.84], [2.01, 10.32, 42.64], [0.01, 7.89, 42.45], [2.01, 6.6, 41.69], [0.01, 12.33, 40.36], [2.01, 11.04, 39.6], [0.01, 8.6, 39.4], [2.01, 6.18, 39.2], [2.01, 13.4, 38.44], [2.01, 10.61, 37.11], [0.01, 9.24, 36.45], [2.0, 6.87, 36.13], [2.0, 12.94, 35.97], [0.01, 11.62, 35.35], [0.0, 8.78, 34.01], [2.0, 7.61, 33.0], [2.0, 13.5, 32.72], [0.01, 11.13, 32.93], [2.01, 9.96, 32.4]], "relaxed_positions_A": [[3.99, 16.6, 8.45], [1.99, 4.08, 7.76], [2.0, 2.85, 9.89], [3.99, 1.43, 10.01], [0.0, 17.0, 12.01], [2.0, 4.22, 11.97], [2.0, 2.84, 13.99], [0.0, 1.42, 13.99], [0.0, 0.0, 15.99], [2.0, 4.25, 15.99], [2.0, 2.84, 17.98], [0.0, 1.42, 17.98], [0.0, 0.0, 19.98], [2.0, 4.25, 19.98], [2.0, 2.84, 21.98], [0.0, 1.42, 21.98], [0.0, 0.0, 23.98], [2.0, 4.25, 23.98], [2.0, 2.88, 25.99], [4.0, 1.5, 25.87], [0.0, 0.11, 27.82], [2.0, 4.25, 28.0], [2.0, 2.7, 29.94], [4.0, 1.35, 29.85], [3.99, 5.25, 8.45], [1.99, 9.75, 7.76], [2.0, 8.52, 9.89], [3.99, 7.1, 10.01], [0.0, 5.65, 12.01], [2.0, 9.89, 11.97], [2.0, 8.51, 13.99], [0.0, 7.09, 13.99], [0.0, 5.67, 15.99], [2.0, 9.92, 15.99], [2.0, 8.51, 17.98], [0.0, 7.09, 17.98], [0.0, 5.67, 19.98], [2.0, 9.92, 19.98], [2.0, 8.51, 21.98], [0.0, 7.09, 21.98], [0.0, 5.67, 23.98], [2.0, 9.92, 23.98], [2.0, 8.55, 26.08], [4.0, 7.13, 25.97], [0.0, 5.65, 27.91], [2.0, 9.79, 28.31], [2.0, 8.01, 30.24], [4.0, 6.69, 30.08], [3.99, 10.93, 8.45], [1.99, 15.43, 7.76], [2.0, 14.19, 9.89], [3.99, 12.78, 10.01], [0.0, 11.33, 12.01], [2.0, 15.56, 11.97], [2.0, 14.18, 13.99], [0.0, 12.76, 13.99], [0.0, 11.34, 15.99], [2.0, 15.59, 15.99], [2.0, 14.18, 17.98], [0.0, 12.76, 17.98], [0.0, 11.34, 19.98], [2.0, 15.59, 19.98], [2.0, 14.18, 21.98], [0.0, 12.76, 21.98], [0.0, 11.34, 23.98], [2.0, 15.59, 23.98], [2.0, 14.08, 25.9], [4.0, 12.64, 26.06], [0.0, 11.24, 28.18], [2.0, 15.76, 27.68], [2.0, 14.05, 29.25], [0.0, 12.96, 30.03], [0.0, 2.27, 52.73], [2.0, 0.94, 52.61], [0.0, 15.59, 52.41], [0.0, 4.67, 52.28], [2.0, 3.56, 51.29], [2.0, 0.52, 50.11], [0.0, 16.22, 49.35], [2.0, 13.8, 49.13], [2.0, 2.85, 48.91], [0.01, 1.53, 48.19], [0.0, 15.76, 46.87], [2.0, 14.47, 46.1], [2.01, 3.53, 45.9], [0.01, 1.1, 45.71], [2.01, 16.83, 44.94], [2.0, 14.05, 43.62], [2.0, 4.25, 42.85], [0.01, 1.82, 42.65], [2.01, 16.41, 42.46], [0.01, 15.12, 41.69], [2.0, 3.83, 40.37], [0.01, 2.54, 39.61], [2.01, 0.11, 39.41], [0.01, 14.69, 39.21], [0.01, 4.9, 38.45], [0.0, 2.11, 37.12], [2.0, 0.87, 36.32], [0.01, 15.36, 36.18], [0.01, 4.48, 35.92], [2.0, 3.22, 35.17], [2.0, 0.02, 33.96], [0.01, 15.88, 33.13], [0.0, 5.05, 32.76], [2.0, 2.66, 32.64], [0.0, 1.17, 32.29], [2.0, 10.77, 52.73], [0.0, 9.45, 52.61], [2.0, 7.08, 52.41], [2.0, 13.17, 52.28], [0.0, 12.07, 51.29], [0.01, 9.02, 50.11], [2.0, 7.71, 49.35], [0.0, 5.29, 49.13], [0.01, 11.36, 48.91], [2.01, 10.04, 48.19], [2.0, 7.25, 46.87], [0.01, 5.97, 46.1], [0.01, 12.04, 45.9], [2.01, 9.61, 45.71], [0.01, 8.32, 44.94], [0.0, 5.54, 43.62], [0.01, 12.76, 42.85], [2.01, 10.33, 42.65], [0.01, 7.9, 42.46], [2.01, 6.61, 41.69], [0.0, 12.34, 40.37], [2.0, 11.05, 39.61], [0.01, 8.61, 39.41], [2.01, 6.18, 39.21], [2.01, 13.4, 38.45], [2.0, 10.62, 37.12], [0.0, 9.26, 36.45], [2.0, 6.86, 36.16], [2.0, 12.94, 35.97], [0.01, 11.64, 35.34], [0.0, 8.75, 34.02], [2.0, 7.59, 33.02], [2.0, 13.49, 32.78], [0.01, 11.13, 32.9], [2.0, 9.96, 32.49]], "largest_force_eV_per_A": 0.038}, "run_times": ["structure search with the learned potential PET-MAD and D3 (142 atoms): 179 s on 16 vCPUs (Intel Xeon).", "r²SCAN+rVV10 potentials and edges of a bulk crystal in our DFT code, 2 runs (4 to 5 atoms): 5 to 7 s each on 16 vCPUs (AMD EPYC, Intel Xeon).", "HSE06 band edges of a bulk crystal in our DFT code, 2 runs (4 to 5 atoms): 7 to 9 s each on 16 vCPUs (AMD EPYC).", "r²SCAN+rVV10 relaxation of a slab in our DFT code, 5 runs (70 to 142 atoms): 44 to 679 s each on 16 vCPUs (AMD EPYC, Intel Xeon).", "r²SCAN+rVV10 single point of a slab in our DFT code, 5 runs (70 to 142 atoms): 59 to 307 s each on 16 vCPUs (AMD EPYC, Intel Xeon)."]}